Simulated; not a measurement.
{"series": "Adsorption of the methylchlorosilanes on a free monolayer of MoS₂", "what_changes": "the number of Cl", "about": "These values are gathered from the members' own records, and the series may have further members that aren't given here. A pair of members is compared in the methods that have both. The methods disagree on it if two put it in opposite orders, each by more than any stated margin, and it's otherwise too close to tell if one is within that margin. Signs are counted likewise. A percentage is null where the mean size is within the margin. Agreement between methods doesn't show that they're right.", "quantities": [{"quantity": "adsorption energy, in eV", "methods_and_checks": ["Plane-wave PAW DFT, with one adsorbate in a periodic slab's cell. A learned potential proposed the poses, r²SCAN+rVV10 relaxed the best, and the other functionals took its lowest structure, which they relaxed again on metals and left as it was elsewhere, so another form may be lower in them. Each value is for the lowest structure found in which the adsorbate stays whole, counted from the clean slab and the free adsorbate, and is negative for binding. A member that reacted in every start, or in effect in its lowest structure, is missing. Reactions weren't searched for and no barrier was calculated, so a member with no remark on a lower product may be only metastable too. Members can also differ in their cell, as each one's coverage shows, and unlike surfaces in their slab's thickness and in how fully they're ended."], "members": [{"member": "SiMe4", "note": "0.7 per nm²; no bond to the surface; its class is unchecked against measurements", "r²SCAN+rVV10": -0.34, "rev-vdW-DF2": -0.34, "RPBE-D3": -0.42, "HSE06-D3": -0.53, "ωB97M-V": -0.43}, {"member": "SiMe3Cl", "note": "0.7 per nm²; no bond to the surface; its class is unchecked against measurements", "r²SCAN+rVV10": -0.37, "rev-vdW-DF2": -0.37, "RPBE-D3": -0.43, "HSE06-D3": -0.57, "ωB97M-V": -0.46}, {"member": "SiMe2Cl2", "note": "0.7 per nm²; no bond to the surface; its class is unchecked against measurements", "r²SCAN+rVV10": -0.38, "rev-vdW-DF2": -0.37, "RPBE-D3": -0.43, "HSE06-D3": -0.59, "ωB97M-V": -0.47}, {"member": "SiMeCl3", "note": "0.7 per nm²; no bond to the surface; its class is unchecked against measurements", "r²SCAN+rVV10": -0.37, "rev-vdW-DF2": -0.37, "RPBE-D3": -0.43, "HSE06-D3": -0.6, "ωB97M-V": -0.47}, {"member": "SiCl4", "note": "0.7 per nm²; no bond to the surface; its class is unchecked against measurements", "r²SCAN+rVV10": -0.38, "rev-vdW-DF2": -0.37, "RPBE-D3": -0.42, "HSE06-D3": -0.62, "ωB97M-V": -0.47}], "agreement": {"margin": 0.05, "all methods": {"on_each_member's_sign": {"agree": 5, "disagree": 0}, "on_each_pair's_order": {"agree": 0, "disagree": 0, "too_close_to_tell": 10}}, "rev-vdW-DF2 against r²SCAN+rVV10": {"on_each_member's_sign": {"agree": 5, "disagree": 0}, "on_each_pair's_order": {"agree": 0, "disagree": 0, "too_close_to_tell": 10}, "mean_difference": 0.004, "mean_absolute_difference_as_percent_of_the_mean_size": 1.1, "mean_absolute_difference_in_changes_between_members_as_percent_of_their_mean_size": null}, "RPBE-D3 against r²SCAN+rVV10": {"on_each_member's_sign": {"agree": 5, "disagree": 0}, "on_each_pair's_order": {"agree": 0, "disagree": 0, "too_close_to_tell": 10}, "mean_difference": -0.058, "mean_absolute_difference_as_percent_of_the_mean_size": 15.8, "mean_absolute_difference_in_changes_between_members_as_percent_of_their_mean_size": null}, "HSE06-D3 against r²SCAN+rVV10": {"on_each_member's_sign": {"agree": 5, "disagree": 0}, "on_each_pair's_order": {"agree": 0, "disagree": 0, "too_close_to_tell": 10}, "mean_difference": -0.214, "mean_absolute_difference_as_percent_of_the_mean_size": 58.2, "mean_absolute_difference_in_changes_between_members_as_percent_of_their_mean_size": null}, "ωB97M-V against r²SCAN+rVV10": {"on_each_member's_sign": {"agree": 5, "disagree": 0}, "on_each_pair's_order": {"agree": 0, "disagree": 0, "too_close_to_tell": 10}, "mean_difference": -0.092, "mean_absolute_difference_as_percent_of_the_mean_size": 25.0, "mean_absolute_difference_in_changes_between_members_as_percent_of_their_mean_size": null}}}]}